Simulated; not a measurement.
{"film": "amorphous InGaZnO₄", "defect": "one F in place of an O", "series": "F atoms in place of O in amorphous InGaZnO₄, from site to site", "method": "Plane-wave PAW DFT in our DFT code, at the one k-point (¼, ¼, ¼) and at the film's own fixed lattice. r²SCAN found the structures, with the middle of a smooth cutoff at 330 eV in the searches and then at 540 eV. HSE06, DD-PBE0 and HISS are single points at those structures, at 510 eV. DD-PBE0 has 1/ε∞ = 0.276 of exact exchange, by the film's calculated ε∞, and HISS is a double range-separated hybrid. An even number of electrons was relaxed without spin, and then tested for a lower magnetic state in r²SCAN, but not in the hybrids. \"HSE06, relaxed\" is no single point, but has each structure converged again in HSE06. At each charge DFT relaxed starting structures about the site. Where a first round of those gave a form of the wanted sort, with an even number of electrons, a learned potential proposed more. The lowest form of that sort was taken, which needn't be the lowest in the cell. Where hops were searched, it then settled, step by step, into any lower minimum that it reaches with its charge kept, either over less than 0.2 eV or, if that minimum is no hop away, by a way no higher than its lowest hop. The film wasn't annealed about it. At +1 it's the ion F⁻ at the chosen O's site, or within 2.5 Å of it. At −1, r²SCAN searched for a form that traps two further electrons on metals, of which one lies within 4.2 Å of that site or of the ion. Where there is none, or the level (+1/−1) lies over the conduction edge, it's a shallow donor as far as this search shows, and any such trap is at most metastable. Its starts had the ion at or beside its site, so that form and level are for an ion that has had no time to diffuse away. Parting into a neutral vacancy and a distant ion is often lower, and is estimated apart, where both were calculated. That adds the vacancy's formation energy to that of the added ion that is its cell's lowest in r²SCAN, with no interaction or barrier. Charge 0 wasn't searched, since all three traps of one electron that we tested gave it to the band in a larger cell. A hop moves the defect by over 1.5 Å, or changes which anions are bonded to each other. It keeps its charge all the way, and in r²SCAN has a barrier back of at least 0.15 eV. Ways on which the charge leaves for a band weren't aimed at, and don't count. A move of under 2.5 Å counts only if the ion both loses a metal and gains one. Changing places with an O was hardly searched. A hop may only cross the void that it's in, and leaving that can take several times as much, so the lowest doesn't show how mobile it is. Its hops were aimed at places between the film's atoms. Most leave its own site vacant, though an O may move in. Those by way of a second vacancy, which may be far lower, weren't searched. A hop's barrier is r²SCAN's highest saddle over the start, with no zero-point energy or correction for images. Where it has several, those within 0.1 eV of that one were tested too, and some lower ones, as where its prefactor is large. Its rate adds the waiting time over any of them that lengthens the wait by a quarter or more in some method. An untested one may still be the slowest. A rate is along that one way, and counts no time in any minimum but the start. A hop's end may fall further. A single hop may be undone, so these aren't the activation energies of diffusion. Climbing-image nudged elastic bands (NEBs) ran towards the likeliest neighbouring minima. A saddle was sought at each hump, and any that converged was relaxed down both sides, until saddles, or NEBs with no hump, joined the two ends, or a few rounds had run. The lowest hops found are given, with each sort of end in turn. Rates are from harmonic transition-state theory with quantum modes and no thermal expansion, times Skodje and Truhlar's tunnelling factor for a parabolic barrier. A prefactor is one saddle's rate divided by exp(−barrier/kT), so it includes the zero-point energy, which the barrier leaves out. Every method's rate has r²SCAN's prefactor, in which any other mode within 15 cm⁻¹ of zero counts as 15. The modes are the whole cell's, at the lower cutoff. Structures and charges are r²SCAN's. A way that was still unjoined after a few rounds of NEBs was dropped, unless those put it under every joined hop, in which case more were run. In, Ga and Zn count as bonded to O, F or N within 2.65, 2.35 and 2.5 Å, and to Cl within 0.35 more. Two anions are bonded within 2.1 Å, or 2.3 with Cl. A metal's count of O leaves out an added O₂. Its bond to O is broken or made if it passes that length by 0.15 Å on both sides.", "film's_making": "The film is modelled by 8 cubic, periodic and stoichiometric cells of 168 atoms, with no surface and no hydrogen of their own. A learned potential cooled each from a melt, at 10 K/ps from 1,900 to 700 K, at no pressure. r²SCAN relaxed the cells to zero pressure, though a cube keeps a shear stress of about 1 GPa, and aged them: it put a vacancy (neutral, and +2) or a proton at each O, or a hydride beside each metal atom, relaxed, undid that and relaxed again, and kept any form that was over 0.04 eV lower with no O–O or metal–metal bond. A wider search can still find lower ones. A sputtered or ALD film isn't made so, and its structure may differ.", "known_errors": "At 14 sites of seven such defects in two compositions, r²SCAN's search was repeated with about twice the starts and paths. Two, of F and Cl in an O's place, found lower starts and hadn't ended. Of the others' 14 lowest barriers, eight stayed within 0.05 eV, and six fell, by 3 to 23%, so a lower hop is often missed. Converged again in cells four times as large, in r²SCAN at the lower cutoff, 13 barriers moved by 0.06 eV (root mean square; 4% of their mean), and one of them by about 20%. Another, which moves 26 atoms, didn't converge there. At the same structures, 94 r²SCAN barriers, none of them O₂'s, differed in VASP by 0.05 eV (root mean square; 4% of their mean), and the oxide ion's by 9%. Against the RPA at the same structures, 131 barriers of F, Cl, N₂ and the oxide ion differed by 8% in r²SCAN, 4% in HSE06, 5% in DD-PBE0 and 14% in HISS (root mean squares, over their mean of 1.3 eV). These defects' prefactors weren't tested, and nor was the harmonic approximation.", "lab_check": "We know of no measured barrier or rate that is surely this defect's, so these values are unchecked.", "cell": {"atoms": "In24 Ga24 Zn24 O96", "side_Å": 12.92, "film's_density_g/cm³": 5.84}, "site": "cell 8, site 114 (Ga2Zn), an O that was chosen at random, apart from its cell's others", "charges": [{"charge": "+1", "start": {"it_is": "a fluoride ion", "its_anions": [{"atom": "F", "its_metals_(and_how_many_O_each_has)": "Ga at 1.85 Å (3 O), Zn at 2.02 Å (3 O)", "Bader_charge_e": -0.77}]}, "search": "18 relaxations at neighbouring places, 14 NEBs and 15 saddles, some of which may be the same", "hops": [{"hop": "F moves to another place", "its_move_Å": 2.39, "its_metals": {"kept": "none", "lost": "GaZn", "gained": "GaZn2"}, "from_its_site_at_the_start_and_the_end_Å": [0.1, 2.4], "an_O_ends_within_1_Å_of_where_it_was": false, "saddles_on_the_way": 2, "film's_change": {"furthest_move": "F by 2.39 Å", "move_over_0.5_Å": "1 F, 3 Zn, 2 Ga and 2 O", "bonds_broken": "1 Ga–O and 2 Zn–O", "bonds_made": "2 Ga–O and 4 Zn–O"}, "saddle": {"its_unstable_mode_moves_most": "F", "its_anions": [{"atom": "F", "its_metals_(and_how_many_O_each_has)": "Zn at 2.03 Å (4 O), Ga at 2.27 Å (4 O), Zn at 2.38 Å (3 O)", "Bader_charge_e": -0.81}], "atoms_within_3.5_Å_of_the_moving_F_xyz": "F 0.00 0.00 0.00; Zn 1.31 1.11 1.09; Ga -1.36 1.76 -0.42; Zn -1.86 -0.53 1.40; O -0.07 2.46 0.55; O -2.58 0.46 -0.13; O 1.92 -0.93 1.71; Ga 1.40 -2.48 0.74; O -0.94 0.14 2.96; O 1.47 -2.67 -1.14; O -1.44 1.99 -2.30; O 3.05 1.51 0.37", "imaginary_wavenumber_cm⁻¹": 90}, "end": {"it_is": "a fluoride ion", "its_anions": [{"atom": "F", "its_metals_(and_how_many_O_each_has)": "Ga at 2.05 Å (4 O), Zn at 2.12 Å (3 O), Zn at 2.25 Å (4 O)", "Bader_charge_e": -0.79}]}, "end_over_the_start_eV": {"r²SCAN": 1.57, "HSE06": 1.78, "DD-PBE0": 1.82, "HISS": 2.07, "HSE06, relaxed": 1.78}, "barrier_eV": {"r²SCAN": 1.75, "HSE06": 1.96, "DD-PBE0": 1.99, "HISS": 2.23, "HSE06, relaxed": 1.96}, "barrier's_range_across_methods": {"eV": 0.49, "percent_of_their_mean": 25}, "repeats": [{"method": "Exact exchange with RPA correlation in our DFT code, on r²SCAN's orbitals, with a screening cutoff of 200 eV and at the same k-point and structures. The program warns of so coarse a mesh, but in one InGaZnO₄ cell a 2×2×2 one moved a level and two barriers of vacancies or H by under 0.01 eV (about 1% of a barrier).", "barrier_eV": 1.92}], "zero-point_change_eV": -0.05, "rates": {"100 °C": {"prefactor_THz": 43.0, "log10_of_the_rate_per_second": {"r²SCAN": -10.0, "HSE06": -12.8, "DD-PBE0": -13.3, "HISS": -16.6, "HSE06, relaxed": -12.8}, "range_in_decades": 6.6}, "250 °C": {"prefactor_THz": 35.0, "log10_of_the_rate_per_second": {"r²SCAN": -3.3, "HSE06": -5.3, "DD-PBE0": -5.6, "HISS": -8.0, "HSE06, relaxed": -5.3}, "range_in_decades": 4.7}, "400 °C": {"prefactor_THz": 33.0, "log10_of_the_rate_per_second": {"r²SCAN": 0.4, "HSE06": -1.1, "DD-PBE0": -1.4, "HISS": -3.2, "HSE06, relaxed": -1.2}, "range_in_decades": 3.7}}}], "barriers_of_the_other_hops_that_were_found,_in_r²SCAN_at_the_lower_cutoff_eV": [1.86, 1.94, 3.07]}], "note_on_the_runs": "A run of rough relaxations has up to four, with the time of all and the steps of the longest.", "run_times": ["rough r²SCAN relaxations of a search, in our DFT code, 5 runs (168 atoms): 741 to 1,446 s each on 4 vCPUs (AMD EPYC, Intel Xeon).", "rough r²SCAN bands, with their saddles and descents, in our DFT code, 14 runs (168 atoms): 266 to 5,392 s each on 4 vCPUs (AMD EPYC, Intel Xeon).", "r²SCAN saddle search and single point, in our DFT code (168 atoms): 678 s on 8 vCPUs (Intel Xeon).", "single points in HSE06, DD-PBE0, HISS, with the search for lower states, in our DFT code, 2 runs (168 atoms): 41 to 50 s each on one H100.", "HSE06 saddle search and single point, in our DFT code (168 atoms): 31 s on one H100.", "r²SCAN relaxation and single point, in our DFT code (168 atoms): 395 s on 8 vCPUs (Intel Xeon).", "HSE06 relaxation and single point, in our DFT code (168 atoms): 26 s on one H100.", "the whole cell's rough r²SCAN force constants, by finite differences, in our DFT code, 2 runs (168 atoms): 204 to 212 s each on one H100.", "single point with r²SCAN, then the RPA, in our DFT code, 2 runs (168 atoms): 96 to 97 s each on one H100."]}